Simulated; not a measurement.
{"capacitor": "A film of tetragonal (P4₂/nmc) Hf₀.₅Zr₀.₅O₂ (100), 8 cation planes thick, at the polar bulk's lattice, between Ta-ended TaN(111) electrodes", "model": "It's a periodic stack at 0 K, which starts as one domain with abrupt, coherent interfaces, though the search may move their outermost anions. One slab of the electrode joins the film's top to the next image's bottom, which shorts the capacitor. The cell's area is 79.2 Å², each plane has 6 of the film's cations, and the electrodes are strained onto it. The alloy is one ordered arrangement, with the same composition in every layer, so its gap can differ from a random alloy's. Below, the bulk is a crystal that is held at the film's lattice in the plane, and relaxed across it. Unless a change is named, the film starts stoichiometric, with each face ending in half of a plane of O, one for each outermost cation. The face's indices are those of the fluorite's cube, and the fourfold axis lies in the plane, along the polar bulk's long axis. Polarisation is counted from the cubic fluorite's, with every O kept between its two planes of cations.", "method": "Plane-wave PAW DFT in VASP 6.6.1 at 520 eV, with 2 irreducible k-points, Gaussian smearing of 0.15 eV and no spin. For each face the learned potential PET-MAD proposed structures, from a basin-hopping search of the registry and the outermost atoms' places, at one orientation of the electrode. Where it found several low ones, they were ranked by three DFT steps each, in a film of 6 cation planes whose middle was held as in the bulk. The whole stack's atoms and its third cell vector were then relaxed in r²SCAN+rVV10, with PET-MAD proposing the steps. Every other method is a single point on that structure. A barrier is the distance from the Fermi level to the film's band edge, extrapolated to its outermost cations along the straight line of the electrostatic potential at its middle's atoms, whose slope is the field. In a polar (001) fluorite that line is fitted with a tail from each face, which falls to 31% a plane, so its field is the one that the middle would have without the faces' distortions. r²SCAN+rVV10's edges are those of a crystal that repeats the film's middle, on a Γ-centred mesh and without spin–orbit coupling. Each other method's edges are those, moved by its difference from r²SCAN+rVV10 in the bulk. r²SCAN+rVV10, PBEsol, LDA and RPBE, whose gaps are too small, are each self-consistent in the whole stack, as is TASK, whose gap is wider. The values with HSE06's edges keep r²SCAN+rVV10's potential and Fermi level in the stack. The polarisation is the Berry phase of the crystal that repeats the middle, and the displacement field adds the electrons' response to the film's field, by PBEsol's optical permittivity. A layer's offset is null where it lacks a fifth or more of the bulk's anions. A contact is a pair within 1.2 times the sum of its covalent radii, and isn't a bond where anions lie between two metals.", "known_errors": "These ideal interfaces miss our marks against measured ones, which are rough, oxidised and full of defects. Our 52 barriers with HSE06's edges are a mean of 0.6 eV (28%) off, counting three that we couldn't calculate as wholly wrong, and their changes between electrodes 0.47 eV (94%), with 71% of signs right. In GaN the Fermi level always came out too near the valence band, by up to 1.2 eV. In our own tests, HSE06 in the whole stack differed from its edges alone by a mean of 0.15 eV, and by up to 0.7 (25%). An electrode twice as thick moved two stacks' barriers by up to 0.07 eV (3%), and Quantum ESPRESSO matched VASP's PBEsol barriers to a mean of 0.01 eV (under 1%). These energies have no measured values to be checked against. Faces of nearly the same energy can have very different barriers, and the search can miss a lower one. Between HfO₂, Hf₀.₅Zr₀.₅O₂ and ZrO₂ on one electrode, beyond the usual shift between those films, 30% of the barriers differed by over 0.25 eV (14% of their mean), and the worst by 2.5 eV, which can reverse the change on switching. So such a difference may come from the face that was found, and not from the film or electrode.", "numerical_checks": "The relaxation took 26 DFT points, and left a largest force of 0.020 eV/Å. A single point with spin ended with no moment over 0.05 µB. A finer k-mesh moves PBEsol's barriers by up to 0.008 eV (0.2% of its gap), and the voltage across the film from 0.062 to 0.070 V (by 13%).", "doubts": ["Some of these results are doubtful; see the notes after them."], "the_film's_bulk": {"lattice": "held at the film's in the plane", "atoms_in_its_cell": 12, "that_cell's_r²SCAN+rVV10_edges_A": [5.245, 5.035, 5.057], "angles_deg": [90.0, 90.0, 90.0], "gaps_eV": {"r²SCAN+rVV10": 4.86, "PBEsol": 4.27, "LDA": 4.22, "RPBE": 4.38, "TASK": 5.58, "HSE06": 6.0}, "the_polar_phase's_r²SCAN+rVV10_polarisation_across_the_film_uC_per_cm2": 54.7, "its_PBEsol_optical_permittivity": 5.22}, "the_electrodes": {"crystal": "rock-salt TaN", "face": "Ta-ended TaN(111)", "r²SCAN+rVV10_bulk_a_b_c_A": [4.387, 4.387, 4.387], "principal_strains_to_fit_the_film_percent": [-2.4, -2.6], "atomic_planes": 7, "atoms_in_its_first_plane": {"Ta": 10}}, "against_the_polar_film": {"about": "Both capacitors have the same atoms and the polar bulk's lattice in the plane, and each has its own lowest interfaces.", "this_film": "Its middle stays tetragonal on the whole, but some of its inner layers became distorted.", "the_polar_film": "It stays polar, with 112% of the bulk's polarisation across its middle.", "energy_over_the_polar_capacitor_meV_per_formula_unit": {"r²SCAN+rVV10": 14.0, "PBEsol": 18.0, "LDA": 12.0, "RPBE": 23.0, "the_methods_agree_in_sign": "yes", "PBEsol_on_a_finer_k-mesh": 19.0, "r²SCAN+rVV10_with_spin": 15.0}, "the_same_for_the_bulk_crystals_in_that_plane_meV_per_formula_unit": {"r²SCAN+rVV10": 63.0, "PBEsol": 60.0, "LDA": 57.0, "RPBE": 64.0}}, "the_film": {"outcome": "Its middle stays tetragonal on the whole, but some of its inner layers became distorted.", "between_the_outermost_cation_planes_A": 17.55, "barriers_at_the_bottom_and_top_eV": {"HSE06's edges on r²SCAN+rVV10's line-up": {"for_electrons": [0.9, 0.96], "for_holes": [4.95, 4.88]}, "r²SCAN+rVV10": {"for_electrons": [0.46, 0.52], "for_holes": [4.25, 4.19]}, "PBEsol": {"for_electrons": [0.36, 0.42], "for_holes": [3.76, 3.7]}, "LDA": {"for_electrons": [0.33, 0.39], "for_holes": [3.74, 3.68]}, "RPBE": {"for_electrons": [0.37, 0.43], "for_holes": [3.85, 3.79]}, "TASK": {"for_electrons": [0.57, 0.63], "for_holes": [4.85, 4.8]}, "PBEsol_on_a_finer_k-mesh": {"for_electrons": [0.36, 0.43], "for_holes": [3.76, 3.69]}}, "upward_field_in_the_film_MV_per_cm": {"r²SCAN+rVV10": 0.3, "PBEsol": 0.4, "LDA": 0.3, "RPBE": 0.4, "TASK": 0.3}, "r²SCAN+rVV10_in_the_middle": {"upward_polarisation_of_its_structure_at_no_field_uC_per_cm2": 3.8, "upward_displacement_field_uC_per_cm2": 4.0, "strain_across_the_film_percent": 0.1}, "r²SCAN+rVV10_cation_planes_from_the_bottom": {"height_A": [0.0, 2.43, 4.98, 7.5, 10.06, 12.54, 15.16, 17.55], "cations'_offset_above_their_layer's_anions_A": [null, 0.02, 0.02, 0.02, 0.04, -0.02, 0.05, null], "that_offset_in_the_bulk_A": [0.0, 0.0, 0.0, 0.0, 0.0, 0.0, 0.0, 0.0], "states_at_the_Fermi_level_per_eV_and_cation": [0.13, 0.022, 0.0026, 0.0003, 0.00031, 0.003, 0.026, 0.17], "nearest_phase_of_each_pair_of_neighbouring_layers": ["tetragonal", "tetragonal", "tetragonal", "tetragonal", "tetragonal", "distorted", "distorted"], "cations'_mean_Bader_charge_e": [2.18, 2.66, 2.67, 2.67, 2.67, 2.67, 2.65, 2.24]}, "r²SCAN+rVV10_interfaces": {"bottom": {"outermost_cations_to_the_electrode's_first_plane_A": 2.72, "that_plane's_buckling_A": 0.34, "outermost_non-metals'_heights_beyond_those_cations_A": {"O": [1.33, 1.37, 1.39, 1.43, 1.51, 1.55]}, "contacts_from_the_film_to_the_electrode": [{"pair": "O–Ta", "per_nm2": 22.7, "shortest_and_mean_A": [2.1, 2.2]}, {"pair": "Zr–Ta", "per_nm2": 16.4, "shortest_and_mean_A": [2.77, 3.52]}, {"pair": "Hf–Ta", "per_nm2": 12.6, "shortest_and_mean_A": [2.88, 3.37]}], "Bader_charge_of_the_electrode's_nearer_half_e_per_nm2": 4.23, "outermost_non-metals'_mean_Bader_charges_e": {"O": -1.36}, "search": "PET-MAD relaxed 192 structures, and DFT tried 4. In J/m² over the chosen one they had 0.03, 0.00, 0.04, 0.39 in r²SCAN+rVV10, roughly, and -0.09, 0.00, 0.00, 0.14 on PET-MAD."}, "top": {"outermost_cations_to_the_electrode's_first_plane_A": 2.7, "that_plane's_buckling_A": 0.53, "outermost_non-metals'_heights_beyond_those_cations_A": {"O": [1.22, 1.34, 1.36, 1.44, 1.49, 1.54]}, "contacts_from_the_film_to_the_electrode": [{"pair": "O–Ta", "per_nm2": 22.7, "shortest_and_mean_A": [2.12, 2.2]}, {"pair": "Zr–N", "per_nm2": 1.3, "shortest_and_mean_A": [2.25, 2.25]}, {"pair": "Hf–N", "per_nm2": 1.3, "shortest_and_mean_A": [2.25, 2.25]}, {"pair": "Zr–Ta", "per_nm2": 16.4, "shortest_and_mean_A": [2.76, 3.54]}, {"pair": "Hf–Ta", "per_nm2": 12.6, "shortest_and_mean_A": [2.98, 3.31]}], "the_film_is_reconstructed_here": "Its atoms under the outermost cations lie up to 0.6 Å from the bulk's sites.", "Bader_charge_of_the_electrode's_nearer_half_e_per_nm2": 3.59, "outermost_non-metals'_mean_Bader_charges_e": {"O": -1.35}, "search": "PET-MAD relaxed 192 structures, and DFT tried 2. In J/m² over the chosen one they had 0.00, 0.52 in r²SCAN+rVV10, roughly, and 0.00, 0.27 on PET-MAD."}}, "r²SCAN+rVV10_structure": {"formula": "O96Hf24Zr24Ta40N30", "cell_A": [[5.245, 0.0, 0.0], [0.005, 15.105, 0.0], [0.774, -7.217, 31.046]], "only_these_atoms_are_printed": "those from 0.7 Å inside the outermost cations' planes to 3.7 Å outside", "atoms_x_y_z_A": "Ta 3.40 3.06 -2.85; Ta 0.77 4.56 -2.82; Ta 0.77 1.59 -2.82; Ta 3.35 0.09 -2.76; Ta 3.45 12.23 -2.75; Ta 0.80 13.67 -2.74; Ta 0.80 10.73 -2.72; Ta 3.38 6.07 -2.66; Ta 3.34 9.22 -2.53; Ta 0.73 7.60 -2.51; O 1.66 3.04 -1.55; O 4.26 4.43 -1.51; O 1.54 0.15 -1.43; O 4.24 1.57 -1.39; O 4.24 13.83 -1.37; O 1.66 5.88 -1.33; Zr 2.75 7.61 -0.11; Hf 0.05 9.82 -0.09; Zr 2.69 12.37 -0.09; Hf 0.02 15.02 0.07; Hf 0.14 5.20 0.09; Zr 2.82 2.51 0.13; Hf 0.05 7.33 17.37; Zr 2.97 10.00 17.47; Zr 2.69 5.00 17.58; Hf 0.05 2.93 17.62; Zr 2.79 0.21 17.63; Hf 5.16 12.56 17.63; O 1.63 6.72 18.76; O 4.29 1.58 18.89; O 4.18 8.25 18.91; O 4.25 13.97 18.99; N 4.17 11.10 19.03; O 1.59 9.58 19.04; O 1.41 12.57 19.09; Ta 0.62 4.97 19.88; Ta 3.25 3.35 19.95; Ta 3.29 6.54 20.13; Ta 0.73 8.04 20.27; Ta 0.65 1.84 20.32; Ta 3.32 0.38 20.33; Ta 3.33 9.53 20.40; Ta 0.72 11.01 20.41; Ta 3.26 12.56 20.41; Ta 0.69 14.05 20.41; N 4.16 4.91 21.21"}}, "notes_on_the_results": {"doubts": ["In this stack, the film didn't keep its starting state throughout. Its middle stays tetragonal on the whole, but some of its inner layers became distorted.", "In this stack, the bottom electrode's plane 1, counted from the film, slid over the next by 1.7 Å, out of its crystal's stacking.", "In this stack, the top electrode's plane 2, counted from the film, rearranged, with atoms 0.8 Å (rms) from its crystal's sites.", "In this stack, the potential in the film's middle strays 0.07 eV (rms) from a straight line, so its field and barriers are rough.", "In the capacitor that it's compared with, the bottom electrode's plane 1, counted from the film, slid over the next by 1.7 Å, out of its crystal's stacking."]}, "run_times": ["r²SCAN+rVV10 relaxation of the film's bulk crystal in VASP, 2 runs (12 atoms): 623 to 974 s each on 32 vCPUs (AMD EPYC).", "r²SCAN+rVV10, PBEsol, LDA, RPBE, TASK band edges of the film's bulk crystal in VASP, 2 runs (12 atoms): 110 to 172 s each on 32 vCPUs (AMD EPYC).", "HSE06 band edges of the film's bulk crystal in VASP, 2 runs (12 atoms): 2,856 to 3,103 s each on 32 vCPUs (AMD EPYC).", "r²SCAN+rVV10 Berry phases and PBEsol optical permittivity of the film's bulk crystal in VASP (12 atoms): 1,084 s on 32 vCPUs (AMD EPYC).", "r²SCAN+rVV10 relaxation of an electrode's bulk crystal in VASP (8 atoms): 528 s on 16 vCPUs (AMD EPYC).", "search for an interface's structure with the learned potential PET-MAD, 4 runs (142 atoms): 635 to 838 s each on 32 vCPUs (AMD EPYC, Intel Xeon).", "first relaxation of a capacitor with the learned potential PET-MAD, 13 runs (178 to 214 atoms): 24 to 49 s each on 8 vCPUs (AMD EPYC, Intel Xeon).", "r²SCAN+rVV10 relaxation of a capacitor in VASP, with steps from PET-MAD, 16 runs (178 to 214 atoms): 2,285 to 7,626 s each on 32 vCPUs (AMD EPYC, Intel Xeon).", "r²SCAN+rVV10 single point of a capacitor in VASP, with Bader charges by critic2, 2 runs (214 atoms): 1,119 to 1,513 s each on 32 vCPUs (Intel Xeon).", "PBEsol, LDA, RPBE single points of a capacitor in VASP, 2 runs (214 atoms): 1,859 to 2,678 s each on 32 vCPUs (AMD EPYC).", "PBEsol single point of a capacitor in VASP, 2 runs (214 atoms): 1,944 to 2,198 s each on 32 vCPUs (AMD EPYC).", "r²SCAN+rVV10 single point of a capacitor with spin in VASP, 2 runs (214 atoms): 3,561 to 3,872 s each on 32 vCPUs (AMD EPYC, Intel Xeon).", "TASK single point of a capacitor in VASP, 2 runs (214 atoms): 1,565 to 1,673 s each on 32 vCPUs (AMD EPYC).", "r²SCAN+rVV10 band edges and Berry phase of a crystal that repeats the film's middle in VASP, 2 runs (12 atoms): 107 to 333 s each on 32 vCPUs (AMD EPYC)."]}